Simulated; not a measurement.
{"formula": "RbEu4F10", "space_group": "I4/mmm", "property": "plasma frequency and Fermi velocity", "method": {"name": "r²SCAN", "program": "The DFT code and BoltzTraP2 26.3.1", "known_error": "In our tests on 28 metals, its plasma frequencies missed the measured ones by 13% in the median and were mostly too high, most of all in the magnets Fe and FeSn, at 1.7 and 2.6 times the measured."}, "notes": ["BoltzTraP2 interpolated the bands from 210 irreducible k-points. The sums over the Fermi surface are at 300 K, without spin–orbit coupling. The plasma frequency is Drude's, unscreened. All electrons are taken to have one mean free path λ, which isn't calculated. Correlations that make electrons heavier are left out.", "These are the figures of the magnetic order that is given, and can change much with that order.", "The remaining notes are on the crystal's structure and ground state.", "r²SCAN puts Eu's filled 4f levels too high, which narrows the gap of a compound of divalent Eu or closes it, and its volume can be 5% too small.", "Without a U, r²SCAN can turn an insulating oxide or halide with moments into a metal.", "r²SCAN can choose the wrong magnetic order in a metal."], "caution": "Some of these results are doubtful; see the notes after them.", "values": {"plasma_frequency_eV": 0.26, "rms_fermi_velocity_1e5_m_per_s": 0.17, "resistivity_times_mean_free_path_1e-16_ohm_m2": 136, "lowest_plasma_frequency_eV": 0.01, "highest_plasma_frequency_eV": 0.31, "resistivity_times_mean_free_path_along_best_axis_1e-16_ohm_m2": 90.7, "resistivity_times_mean_free_path_along_worst_axis_1e-16_ohm_m2": null, "spin_polarisation_of_current_percent": 100}, "structure": {"cell": {"a": 4.083, "c": 30.264}, "sites": [["Rb", "2a", 0, 0, 0], ["Eu", "4e", 0, 0, 0.201], ["Eu", "4e", 0, 0, 0.3978], ["F", "4d", 0, 0.5, 0.25], ["F", "8g", 0, 0.5, 0.0641], ["F", "8g", 0, 0.5, 0.1564]], "relaxed_in": "r²SCAN", "starting_structure": "a guess, made by putting other elements into another crystal's structure, and relaxing or resizing it with learned potentials"}, "ground_state": {"method": "r²SCAN", "program": "dft", "energy_above_hull_meV_per_atom": 0, "magnetic_order": "ferromagnetic", "kind_of_order_is_decided_in_this_method": false}, "notes_on_the_results": {"notes": ["The plasma frequency is 0.31 eV in the ab plane and 0.01 along c, with a root mean square of 0.26.", "The resistivity times λ is 90.7 × 10⁻¹⁶ Ω m² in the ab plane and 59000 along c, with a harmonic mean of 136. A product of over 999 isn't given as a value, since it is only rough, and the k-mesh's noise can make it far too low.", "The mean plasma frequency is 0.26 eV for the majority spin and 0.00 eV for the minority spin, which add in squares. In these sums the two spins have 1.52 and 0.00 states per eV and atom. With one relaxation time, the current's spin polarisation is 100%, in favour of the majority spin.", "A plasma frequency under 0.2 eV may be mostly the k-mesh's noise.", "The remaining notes are on the crystal's structure and ground state.", "The magnetic order is undecided, since the lowest states are too close to rank with confidence.", "The ground state's Fermi level lies less than 0.1 eV below a gap of about 1.2 eV, with 1 hole between them for every 15 atoms."]}, "run_times": {"this_property": ["r²SCAN single point with band energies, 5 runs (15 atoms, 400 k-points, spin-polarised): from 24 s (bands at 210 k-points) to 49 s (bands at 320 k-points) on 16 vCPUs, summing to 2.9 min.", "BoltzTraP2, band interpolation and Boltzmann transport, 3 runs (15 atoms, 21 bands): from 4 s (106 irreducible k-points) to 6 s (210 irreducible k-points) on 4 vCPUs (AMD EPYC), summing to 15 s.", "Together these used 47 vCPU-minutes."]}}